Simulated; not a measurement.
{"material": "Cmcm NaAlF₄(010) on P2₁/c TaON(100)", "family": "junctions of semiconductors and insulators", "design": {"substrate": "TaON", "film": "NaAlF4", "fit": 1}, "method": "One abrupt interface between two stoichiometric slabs in vacuum, at 0 K, with the film strained to the substrate. Indices are on the axes of each space group's standard setting. Each crystal was relaxed beforehand in r²SCAN+rVV10 in VASP. The learned potential PET-MAD ranked its faces and endings, and with D3 chose the arrangement, and but for magnetic metals and some other magnets set the film's thinning and inner displacements and each slab's far face, which DFT holds as they are. r²SCAN+rVV10 in our DFT code (PAW, 480 eV, dipole correction) relaxed up to 6 Å on each side of the interface, and the same atoms of each slab alone, for up to three pairs of endings. The values are those of the pair with the highest work of separation less the cost of its two cuts, which is the potential's less what the bare slabs gain in DFT. Band edges are those of the unstrained bulk crystals in HSE06, plus any spin–orbit shift from r²SCAN in VASP, lined up by the atoms' potentials in each slab's middle, and followed to the interface along any field there.", "check_against_measurements": {"summary": "The valence offsets were compared with published measurements on 103 pairs, whatever face was measured, and the conduction offsets on 40, many of them derived from measured gaps. They were 0.91 and 0.93 eV off (root mean square). Half of the valence offsets were within 0.38 eV, but 19 missed by over 1 eV, and the worst by 3.9 eV. Sorted afterwards, those with a face that is said to be made neutral by a partly filled plane, or with a warning of a field, did no better than predicting no change, and those with a gap of over 6 eV were about 1.2 eV off. The work and the dipole are unchecked. About a fifth of the library was added after this comparison: most of its magnets, ordered alloys and semimetals, every crystal of over 24 atoms, and those with Pr, Nd or a noble gas.", "properties": {"valence offset": {"bar": "missed, with a mean error in a change of 0.92 eV, against a bar of 0.35 and 1.76 for predicting no change", "least_change_taken_as_resolved": "0.95 eV"}, "conduction offset": {"bar": "missed, with a mean error in a change of 0.70 eV, against a bar of 0.35 and 1.42 for predicting no change", "least_change_taken_as_resolved": "0.95 eV"}}}, "known_limit": "Our DFT code often warns that a k-mesh, which is shifted off Γ, lacks the crystal's symmetry. For 107 bulk crystals with that warning, the HSE06 gaps were within 0.1 eV of VASP's. Its effect on the slabs is untested.", "warnings": ["Nothing tests how far the two crystals would react in time, or whether this interface could be grown. Other faces, endings or oxygen contents can give very different values."], "substrate": {"formula": "TaON", "space_group": "P2_1/c", "lattice_lengths_A": [4.957, 5.031, 5.174], "face": "(100)", "cells_in_the_ending": 1, "outer_planes_before_relaxing": "O₂, Ta₂ at 1.1 Å, N₂ at 1.9 Å, N₂ at 2.4 Å", "on_the_relaxed_bare_face": "each element's outermost atom lies at a depth of 0.0 Å for O, 1.1 Å for Ta and 1.7 Å for N", "hse06_gap_eV": 3.08, "r2scan_rvv10_gap_without_spin_orbit_coupling_eV": 2.31, "spin_orbit_coupling_included": true, "bare_ionisation_energy_eV": 7.83, "bare_electron_affinity_eV": 4.76}, "film": {"formula": "NaAlF4", "space_group": "Cmcm", "lattice_lengths_A": [3.606, 14.765, 5.215], "face": "(010)", "cells_in_the_ending": 1, "outer_planes_before_relaxing": "Na, F₂ at 0.4 Å, AlF at 1.6 Å, F₂ at 2.9 Å", "on_the_relaxed_bare_face": "each element's outermost atom lies at a depth of 0.0 Å for Na, 0.1 Å for F and 1.6 Å for Al", "note": "The lattice lengths are the unstrained crystal's, and the bare levels the strained film's.", "hse06_gap_eV": 9.29, "r2scan_rvv10_gap_without_spin_orbit_coupling_eV": 7.71, "spin_orbit_coupling_included": false, "bare_ionisation_energy_eV": 9.21, "bare_electron_affinity_eV": -0.08}, "fit": "3 cells of NaAlF₄(010) on 2 of TaON(100), with [001] along [010], in 52.1 Å² and 204 atoms; the film is strained by −3.5% and −4.4% in the plane and +3.1% along its normal", "values": {"valence_offset_eV": -1.49, "conduction_offset_eV": 4.72, "work_of_separation_J_per_m2": 0.49, "shortest_distance_across_A": 2.31, "interface_dipole_eV": -0.11, "alignment": "straddling (type I), with the lower conduction edge in TaON and the higher valence edge in TaON"}, "standard_errors": {}, "definitions": {"valence_offset_eV": "The film's valence edge less the substrate's.", "conduction_offset_eV": "The film's conduction edge less the substrate's.", "work_of_separation_J_per_m2": "The energy to part the interface into two relaxed slabs, with the film still strained.", "shortest_distance_across_A": "The shortest distance between an atom of the substrate and one of the film.", "interface_dipole_eV": "How far joining raises the film's levels against the substrate's, from where a common vacuum level puts them."}, "search": ["the learned potential PET-MAD, with D3's dispersion, relaxed 32 placings, and has a work of separation of 0.59 J/m² for this one", "TaON ends, before relaxing and in one cell of its face, in O₂, Ta₂ at 1.1 Å, N₂ at 1.9 Å, N₂ at 2.4 Å", "NaAlF₄ ends, before relaxing and in one cell of its face, in Na, F₂ at 0.4 Å, AlF at 1.6 Å, F₂ at 2.9 Å"], "other_endings": [], "bonding": "shortest distance across 2.31 Å (Na–O, the film's atom first); contacts within 1.17 times their covalent radii and 0.7 Å of both atoms' shortest: Na–O 7.7 per nm² at 2.31–2.52 Å", "structure": {"cell_A": [[5.031, 0.0, 0.0], [0.0, 10.348, 0.0], [0.0, 0.0, 56.0]], "symbols": "O O Ta Ta N N N N Ta Ta O O O O Ta Ta N N N N Ta Ta O O O O Ta Ta N N N N Ta Ta O O O O Ta Ta N N N N Ta Ta O O O O Ta Ta N N N N Ta Ta O O O O Ta Ta N N N N Ta Ta O O O O Ta Ta N N N N Ta Ta O O O O Ta Ta N N N N Ta Ta O O Na F F Al F F F F Al F F Na Na F F Al F F F F Al F F Na Na F F Al F F F F Al F F Na Na F F Al F F F F Al F F Na Na F F Al F F F F Al F F Na Na F F Al F F F F Al F F Na Na F F Al F F F F Al F F Na Na F F Al F F F F Al F F Na Na F F Al F F F F Al F F Na", "substrate_atoms": 96, "positions_from_the_learned_potential_A": [[1.17, 0.21, 7.08], [1.35, 2.8, 7.08], [0.36, 3.99, 8.23], [2.16, 1.4, 8.22], [3.77, 0.17, 8.81], [3.78, 2.76, 8.82], [1.29, 0.06, 9.57], [1.22, 2.64, 9.57], [4.75, 1.4, 10.18], [2.79, 3.99, 10.18], [4.15, 4.88, 11.31], [3.4, 2.29, 11.31], [0.86, 1.37, 11.96], [1.66, 3.96, 11.96], [0.22, 4.83, 13.06], [2.29, 2.24, 13.06], [3.74, 1.0, 13.8], [3.81, 3.58, 13.8], [1.29, 0.89, 14.36], [1.23, 3.47, 14.36], [4.81, 2.23, 15.09], [2.74, 4.81, 15.09], [4.17, 0.5, 16.21], [3.38, 3.08, 16.21], [0.86, 2.21, 16.83], [1.65, 4.8, 16.83], [0.22, 0.48, 17.95], [2.29, 3.06, 17.95], [3.74, 1.82, 18.68], [3.81, 4.41, 18.68], [1.29, 1.71, 19.24], [1.23, 4.3, 19.24], [4.81, 3.05, 19.97], [2.74, 0.46, 19.97], [4.18, 1.34, 21.08], [3.37, 3.92, 21.09], [0.88, 3.01, 21.74], [1.64, 0.42, 21.73], [0.28, 1.32, 22.86], [2.24, 3.89, 22.87], [3.74, 2.65, 23.49], [3.81, 0.06, 23.46], [1.26, 2.54, 24.24], [1.25, 5.13, 24.24], [4.68, 3.89, 24.84], [2.87, 1.3, 24.81], [3.84, 2.5, 25.97], [3.7, 5.11, 25.97], [1.17, 5.38, 7.08], [1.35, 7.97, 7.08], [0.36, 9.16, 8.23], [2.16, 6.58, 8.22], [3.77, 5.35, 8.81], [3.78, 7.93, 8.82], [1.29, 5.23, 9.57], [1.22, 7.82, 9.57], [4.75, 6.57, 10.18], [2.79, 9.16, 10.18], [4.15, 10.05, 11.31], [3.4, 7.46, 11.31], [0.86, 6.55, 11.96], [1.66, 9.13, 11.96], [0.22, 10.0, 13.06], [2.29, 7.42, 13.06], [3.74, 6.17, 13.8], [3.81, 8.76, 13.8], [1.29, 6.06, 14.36], [1.23, 8.65, 14.36], [4.81, 7.4, 15.09], [2.74, 9.99, 15.09], [4.17, 5.67, 16.21], [3.38, 8.26, 16.21], [0.86, 7.38, 16.83], [1.65, 9.97, 16.83], [0.22, 5.65, 17.95], [2.29, 8.24, 17.95], [3.74, 6.99, 18.68], [3.81, 9.58, 18.68], [1.29, 6.88, 19.24], [1.23, 9.47, 19.24], [4.81, 8.22, 19.97], [2.74, 5.64, 19.97], [4.18, 6.5, 21.08], [3.37, 9.09, 21.08], [0.88, 8.18, 21.74], [1.64, 5.59, 21.74], [0.27, 6.48, 22.86], [2.25, 9.07, 22.85], [3.73, 7.81, 23.46], [3.81, 5.23, 23.49], [1.26, 7.72, 24.22], [1.26, 10.3, 24.22], [4.69, 9.06, 24.79], [2.86, 6.49, 24.82], [3.85, 7.7, 25.95], [3.72, 10.26, 25.94], [1.22, 5.59, 48.92], [2.5, 3.86, 48.76], [4.96, 3.86, 48.81], [3.75, 7.31, 47.53], [3.76, 5.59, 47.44], [0.01, 3.86, 46.23], [2.52, 3.86, 46.19], [1.24, 5.59, 44.96], [1.24, 3.87, 44.91], [2.46, 3.86, 43.61], [0.02, 3.87, 43.62], [3.75, 5.59, 43.15], [1.24, 3.87, 41.65], [2.54, 5.59, 41.18], [4.97, 5.59, 41.18], [3.76, 5.59, 39.89], [3.75, 3.87, 39.84], [5.02, 5.59, 38.6], [2.5, 5.59, 38.59], [1.24, 3.86, 37.35], [1.24, 5.59, 37.29], [2.46, 5.59, 36.0], [0.02, 5.59, 36.0], [3.75, 3.86, 35.53], [1.24, 5.59, 34.03], [2.54, 3.87, 33.56], [4.97, 3.87, 33.57], [3.78, 7.32, 32.24], [3.84, 5.59, 32.25], [4.75, 3.89, 30.78], [2.23, 3.82, 31.19], [1.01, 5.61, 29.8], [1.2, 3.86, 29.66], [2.24, 7.09, 28.22], [4.86, 7.58, 28.69], [3.89, 5.63, 28.22], [1.22, 9.04, 48.92], [2.5, 7.31, 48.76], [4.96, 7.31, 48.81], [3.75, 0.41, 47.53], [3.76, 9.04, 47.44], [0.01, 7.31, 46.23], [2.52, 7.31, 46.19], [1.24, 9.04, 44.96], [1.24, 7.31, 44.91], [2.46, 7.31, 43.61], [0.02, 7.32, 43.62], [3.75, 9.04, 43.15], [1.24, 7.31, 41.65], [2.54, 9.04, 41.18], [4.97, 9.04, 41.18], [3.76, 9.04, 39.89], [3.75, 7.32, 39.84], [5.02, 9.04, 38.6], [2.5, 9.04, 38.59], [1.24, 7.31, 37.35], [1.24, 9.04, 37.29], [2.46, 9.04, 36.0], [0.02, 9.04, 36.0], [3.75, 7.31, 35.53], [1.24, 9.04, 34.03], [2.54, 7.31, 33.56], [4.97, 7.31, 33.57], [3.77, 0.41, 32.24], [3.51, 9.04, 32.17], [0.19, 7.54, 31.15], [2.67, 7.11, 30.83], [1.74, 9.04, 29.7], [1.25, 7.34, 29.66], [2.32, 0.68, 28.29], [4.93, 0.12, 28.59], [3.41, 9.03, 27.96], [1.22, 2.14, 48.92], [2.5, 0.41, 48.76], [4.96, 0.41, 48.81], [3.75, 3.86, 47.53], [3.76, 2.14, 47.44], [0.01, 0.42, 46.23], [2.52, 0.42, 46.19], [1.24, 2.14, 44.96], [1.24, 0.42, 44.91], [2.46, 0.41, 43.61], [0.02, 0.42, 43.62], [3.75, 2.14, 43.15], [1.24, 0.42, 41.65], [2.54, 2.14, 41.18], [4.97, 2.14, 41.18], [3.76, 2.14, 39.89], [3.75, 0.42, 39.84], [5.02, 2.14, 38.6], [2.5, 2.14, 38.59], [1.24, 0.42, 37.35], [1.24, 2.14, 37.29], [2.46, 2.14, 36.0], [0.02, 2.14, 36.0], [3.75, 0.42, 35.53], [1.24, 2.14, 34.03], [2.54, 0.42, 33.56], [4.97, 0.42, 33.57], [3.72, 3.86, 32.25], [3.89, 2.14, 32.24], [0.13, 0.18, 31.1], [2.6, 0.65, 30.88], [0.9, 2.12, 29.76], [1.25, 0.39, 29.65], [2.69, 3.84, 28.77], [0.28, 3.9, 28.15], [3.97, 2.11, 28.23]], "relaxed_positions_A": [[1.17, 0.21, 7.08], [1.35, 2.8, 7.08], [0.36, 3.99, 8.23], [2.16, 1.4, 8.22], [3.77, 0.17, 8.81], [3.78, 2.76, 8.82], [1.29, 0.06, 9.57], [1.22, 2.64, 9.57], [4.75, 1.4, 10.18], [2.79, 3.99, 10.18], [4.15, 4.88, 11.31], [3.4, 2.29, 11.31], [0.86, 1.37, 11.96], [1.66, 3.96, 11.96], [0.22, 4.83, 13.06], [2.29, 2.24, 13.06], [3.74, 1.0, 13.8], [3.81, 3.58, 13.8], [1.29, 0.89, 14.36], [1.23, 3.47, 14.36], [4.81, 2.23, 15.09], [2.74, 4.81, 15.09], [4.17, 0.5, 16.21], [3.38, 3.08, 16.21], [0.86, 2.21, 16.83], [1.65, 4.8, 16.83], [0.22, 0.48, 17.95], [2.29, 3.06, 17.95], [3.74, 1.82, 18.68], [3.81, 4.41, 18.68], [1.29, 1.71, 19.24], [1.23, 4.3, 19.24], [4.81, 3.05, 19.97], [2.74, 0.46, 19.97], [4.18, 1.33, 21.09], [3.37, 3.91, 21.09], [0.88, 3.02, 21.74], [1.64, 0.44, 21.72], [0.26, 1.31, 22.85], [2.25, 3.89, 22.87], [3.75, 2.65, 23.49], [3.8, 0.07, 23.44], [1.28, 2.54, 24.23], [1.23, 5.13, 24.23], [4.68, 3.92, 24.86], [2.86, 1.32, 24.81], [3.9, 2.42, 25.96], [3.6, 5.05, 25.96], [1.17, 5.38, 7.08], [1.35, 7.97, 7.08], [0.36, 9.16, 8.23], [2.16, 6.58, 8.22], [3.77, 5.35, 8.81], [3.78, 7.93, 8.82], [1.29, 5.23, 9.57], [1.22, 7.82, 9.57], [4.75, 6.57, 10.18], [2.79, 9.16, 10.18], [4.15, 10.05, 11.31], [3.4, 7.46, 11.31], [0.86, 6.55, 11.96], [1.66, 9.13, 11.96], [0.22, 10.0, 13.06], [2.29, 7.42, 13.06], [3.74, 6.17, 13.8], [3.81, 8.76, 13.8], [1.29, 6.06, 14.36], [1.23, 8.65, 14.36], [4.81, 7.4, 15.09], [2.74, 9.99, 15.09], [4.17, 5.67, 16.21], [3.38, 8.26, 16.21], [0.86, 7.38, 16.83], [1.65, 9.97, 16.83], [0.22, 5.65, 17.95], [2.29, 8.24, 17.95], [3.74, 6.99, 18.68], [3.81, 9.58, 18.68], [1.29, 6.88, 19.24], [1.23, 9.47, 19.24], [4.81, 8.22, 19.97], [2.74, 5.64, 19.97], [4.18, 6.49, 21.09], [3.37, 9.08, 21.08], [0.87, 8.19, 21.73], [1.65, 5.61, 21.74], [0.26, 6.46, 22.85], [2.25, 9.06, 22.83], [3.74, 7.81, 23.45], [3.8, 5.23, 23.5], [1.28, 7.72, 24.2], [1.24, 10.31, 24.2], [4.7, 9.09, 24.76], [2.86, 6.52, 24.82], [3.96, 7.63, 25.91], [3.63, 10.17, 25.9], [1.21, 5.6, 48.75], [2.5, 3.87, 48.59], [4.95, 3.87, 48.64], [3.75, 7.32, 47.36], [3.75, 5.6, 47.27], [0.0, 3.87, 46.06], [2.52, 3.87, 46.02], [1.23, 5.6, 44.79], [1.24, 3.87, 44.74], [2.45, 3.87, 43.44], [0.02, 3.87, 43.45], [3.75, 5.6, 42.97], [1.24, 3.87, 41.48], [2.53, 5.6, 41.01], [4.97, 5.6, 41.01], [3.75, 5.6, 39.72], [3.75, 3.87, 39.67], [5.01, 5.6, 38.42], [2.5, 5.6, 38.42], [1.24, 3.87, 37.18], [1.24, 5.6, 37.12], [2.45, 5.6, 35.83], [0.02, 5.6, 35.83], [3.75, 3.87, 35.36], [1.24, 5.6, 33.86], [2.53, 3.87, 33.39], [4.97, 3.87, 33.4], [3.78, 7.33, 32.09], [3.84, 5.6, 32.06], [4.72, 3.91, 30.59], [2.22, 3.83, 31.01], [1.01, 5.61, 29.61], [1.19, 3.87, 29.51], [2.21, 7.1, 28.02], [4.85, 7.58, 28.56], [3.86, 5.63, 28.24], [1.21, 9.05, 48.75], [2.5, 7.32, 48.59], [4.95, 7.32, 48.64], [3.75, 0.42, 47.36], [3.75, 9.05, 47.27], [0.0, 7.32, 46.06], [2.52, 7.32, 46.02], [1.23, 9.05, 44.79], [1.24, 7.32, 44.74], [2.45, 7.32, 43.44], [0.02, 7.32, 43.45], [3.75, 9.05, 42.97], [1.24, 7.32, 41.48], [2.53, 9.05, 41.01], [4.97, 9.05, 41.01], [3.75, 9.05, 39.72], [3.75, 7.32, 39.67], [5.01, 9.05, 38.42], [2.5, 9.05, 38.42], [1.24, 7.32, 37.18], [1.24, 9.05, 37.12], [2.45, 9.05, 35.83], [0.02, 9.05, 35.83], [3.75, 7.32, 35.36], [1.24, 9.05, 33.86], [2.53, 7.32, 33.39], [4.97, 7.32, 33.4], [3.77, 0.42, 32.09], [3.49, 9.05, 31.96], [0.21, 7.54, 31.0], [2.7, 7.11, 30.62], [1.74, 9.05, 29.53], [1.25, 7.35, 29.52], [2.27, 0.7, 28.1], [4.91, 0.13, 28.45], [3.4, 9.04, 27.92], [1.21, 2.15, 48.75], [2.5, 0.42, 48.59], [4.95, 0.42, 48.64], [3.75, 3.87, 47.36], [3.75, 2.15, 47.27], [0.0, 0.42, 46.06], [2.52, 0.42, 46.02], [1.23, 2.15, 44.79], [1.24, 0.42, 44.74], [2.45, 0.42, 43.44], [0.02, 0.42, 43.45], [3.75, 2.15, 42.97], [1.24, 0.42, 41.48], [2.53, 2.15, 41.01], [4.97, 2.15, 41.01], [3.75, 2.15, 39.72], [3.75, 0.42, 39.67], [5.01, 2.15, 38.42], [2.5, 2.15, 38.42], [1.24, 0.42, 37.18], [1.24, 2.15, 37.12], [2.45, 2.15, 35.83], [0.02, 2.15, 35.83], [3.75, 0.42, 35.36], [1.24, 2.15, 33.86], [2.53, 0.42, 33.39], [4.97, 0.42, 33.4], [3.71, 3.87, 32.09], [3.9, 2.15, 32.04], [0.15, 0.18, 30.95], [2.63, 0.67, 30.68], [0.89, 2.13, 29.6], [1.24, 0.4, 29.51], [2.65, 3.83, 28.59], [0.26, 3.91, 27.97], [3.94, 2.11, 28.25]], "largest_force_eV_per_A": 0.047}, "notes_on_the_results": {"warnings": ["In the slab of NaAlF₄, the elements' potentials have shifted from the bulk's by amounts that differ by 0.32 eV, and their mean places its edges."]}, "run_times": ["structure search with the learned potential PET-MAD and D3 (204 atoms): 529 s on 16 vCPUs (Intel Xeon).", "r²SCAN+rVV10 potentials and edges of a bulk crystal in our DFT code, 2 runs (12 atoms): 6 to 8 s each on 16 vCPUs (AMD EPYC, Intel Xeon).", "HSE06 band edges of a bulk crystal in our DFT code, 2 runs (12 atoms): 6 to 8 s each on 16 vCPUs (AMD EPYC).", "r²SCAN+rVV10 relaxation of a slab in our DFT code, 3 runs (96 to 204 atoms): 214 to 1,433 s each on 16 vCPUs (Intel Xeon).", "r²SCAN+rVV10 single point of a slab in our DFT code, 3 runs (96 to 204 atoms): 41 to 152 s each on 16 vCPUs (Intel Xeon)."]}